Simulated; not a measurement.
{"series": "Ru clusters on α-cristobalite SiO₂(101) with 4.9 Si–H per nm²", "what_changes": "the number of atoms", "about": "These values are gathered from the members' own records, and the series may have further members that aren't given here. A pair of members is compared in the methods that have both. The methods disagree on it if two put it in opposite orders, each by more than any stated margin, and it's otherwise too close to tell if one is within that margin. Signs are counted likewise. A percentage is null where the mean size is within the margin. Agreement between methods doesn't show that they're right.", "quantities": [{"quantity": "energy per atom over the bulk metal, in eV", "methods_and_checks": ["Slab DFT in our DFT code, on the lowest flat and heaped clusters that a search with learned potentials and DFT found. Each semilocal method relaxed those, and any hybrid's or VASP's values are single points. A positive binding is a gain. One that breaks or much stretches a bond of the slab counts as reacted, and is used only where no other was found, or where most clusters react. A cluster is heaped if an atom sits on top of others, or stands over 1.2 Å above one and clearly further from the slab, so an upright one counts. Any other is called flat, and can be tilted, puckered or even three-dimensional. Either may be a saddle. This method missed our own marks against measurements. In r²SCAN+rVV10, dimers' binding on metals had a median error of 47% (0.09 eV; always guessing the measured median gives 34%), too strong in 6 of 14, with the right sign in 10 of 11 changes over 0.1 eV. Lone atoms' binding, nearly all on metals, had a median error of 26% (0.53 eV; always guessing the measured median gives 15%), too strong in 21 of 26, with the right sign in 48 of 62 changes over 0.1 eV. Whether the flat cluster of six is the lower gave the observed wetting in 50 of 59 pairs, and wrongly said 'wets' in 9 and 'does not wet' in 0, while guessing that metals alone are wetted gets 50. No nitride, silica or passivated face was among these. The search can miss a form's lowest cluster, and the slab, its mesh or a sheet's cell can be too small. A search of twice the effort from another seed, on 25 random pairs whose surface mostly stays intact, ended over 0.1 eV lower for 8 of 129 structures and as much higher for 1 (by at most 1.2 eV, or 11% of that one's binding against free atoms). It found 6 forms that the first hadn't, and missed 3. With a denser mesh (and a metal one layer thicker) or a wider sheet, the binding per atom of 12 clusters of four against free atoms moved by at most 0.09 eV (2%). Heaped less flat moved by at most 0.11 eV (10% of its mean size), but for one case whose new search missed the lowest heap, by 2.0 eV."], "members": [{"member": "2 atoms", "note": "The surface reacts, and a lower structure may well have been missed.", "r²SCAN+rVV10": 3.29, "PBEsol": 3.37, "rev-vdW-DF2": 3.36}, {"member": "3 atoms", "note": "The surface reacts, and a lower structure may well have been missed.", "r²SCAN+rVV10": 2.92, "PBEsol": 2.85, "rev-vdW-DF2": 2.86}], "agreement": {"margin": 0.04, "all methods": {"on_each_member's_sign": {"agree": 2, "disagree": 0}, "on_each_pair's_order": {"agree": 1, "disagree": 0}}, "PBEsol against r²SCAN+rVV10": {"on_each_member's_sign": {"agree": 2, "disagree": 0}, "on_each_pair's_order": {"agree": 1, "disagree": 0}, "mean_difference": 0.005, "mean_absolute_difference_as_percent_of_the_mean_size": 2.4, "mean_absolute_difference_in_changes_between_members_as_percent_of_their_mean_size": 40.5}, "rev-vdW-DF2 against r²SCAN+rVV10": {"on_each_member's_sign": {"agree": 2, "disagree": 0}, "on_each_pair's_order": {"agree": 1, "disagree": 0}, "mean_difference": 0.005, "mean_absolute_difference_as_percent_of_the_mean_size": 2.1, "mean_absolute_difference_in_changes_between_members_as_percent_of_their_mean_size": 35.1}}}]}